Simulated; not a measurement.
{"series": "The ideal strength of D0a crystals in tension along [0 1 0]", "what_changes": "the crystal", "about": "These values are gathered from the members' own records, and the series may have further members that aren't given here. A pair of members is compared in the methods that have both. The methods disagree on it if two put it in opposite orders, each by more than any stated margin, and it's otherwise too close to tell if one is within that margin. Signs are counted likewise. A percentage is null where the mean size is within the margin. Agreement between methods doesn't show that they're right.", "quantities": [{"quantity": "the peak stress, in GPa", "methods_and_checks": ["The ideal strength is the first peak of the true stress against the engineering strain, along a path that keeps the cell's periodicity and the symmetry that the load leaves. It is an upper bound for a crystal with no defects, and real ones usually fail far below it. Each functional followed its own path in VASP 6.6.1 (a patched build). On the cases calculated so far, the main method missed its check against published measurements, most of them taken from abstracts or at second hand: the limit in tension should be at least the strength of the best whiskers, nanowires and sheets, and was 2.4 times that at the median of 31 axes. But it was over 10% below in 5, mostly fcc metals along [1 1 0], whose measurements are themselves doubtful. Over all, the order was right in 84% of the pairs whose measurements differ by over 30%."], "members": [{"member": "D0a Cu3Sn", "note": "In r²SCAN the path becomes unstable at about 9.7% strain and 7.31 GPa, which is 83% of its highest stress, by a soft phonon at Γ. Beyond that the crystal would leave this path. It may fail there, or turn into a less symmetric form that carries more, which wasn't followed. In r²SCAN the structure changes abruptly, or the stress dips, just past 10.6% strain and 7.38 GPa, so its highest stress may be another form's. In RPBE the structure changes abruptly, or the stress dips, just past 18.8% strain and 6.51 GPa, so its highest stress may be another form's.", "r2SCAN": 8.84, "PBEsol": 10.7, "RPBE": 7.17}, {"member": "D0a Ag3Sn", "note": "In r²SCAN the path becomes unstable at about 10.8% strain and 5.06 GPa, which is 79% of its highest stress, by a soft phonon at Γ. Beyond that the crystal would leave this path. It may fail there, or turn into a less symmetric form that carries more, which wasn't followed. In r²SCAN the structure changes abruptly, or the stress dips, just past 17.5% strain and 5.88 GPa, so its highest stress may be another form's.", "r2SCAN": 6.37, "PBEsol": 8.02, "RPBE": 4.72}], "agreement": {"margin": 0.2, "all methods": {"on_each_member's_sign": {"agree": 2, "disagree": 0}, "on_each_pair's_order": {"agree": 1, "disagree": 0}}, "PBEsol against r2SCAN": {"on_each_member's_sign": {"agree": 2, "disagree": 0}, "on_each_pair's_order": {"agree": 1, "disagree": 0}, "mean_difference": 1.75, "mean_absolute_difference_as_percent_of_the_mean_size": 23.1, "mean_absolute_difference_in_changes_between_members_as_percent_of_their_mean_size": 8.5}, "RPBE against r2SCAN": {"on_each_member's_sign": {"agree": 2, "disagree": 0}, "on_each_pair's_order": {"agree": 1, "disagree": 0}, "mean_difference": -1.66, "mean_absolute_difference_as_percent_of_the_mean_size": 21.8, "mean_absolute_difference_in_changes_between_members_as_percent_of_their_mean_size": 0.8}}}, {"quantity": "the strain at the peak, in per cent", "methods_and_checks": ["The ideal strength is the first peak of the true stress against the engineering strain, along a path that keeps the cell's periodicity and the symmetry that the load leaves. It is an upper bound for a crystal with no defects, and real ones usually fail far below it. Each functional followed its own path in VASP 6.6.1 (a patched build). On the cases calculated so far, the main method missed its check against published measurements, most of them taken from abstracts or at second hand: the limit in tension should be at least the strength of the best whiskers, nanowires and sheets, and was 2.4 times that at the median of 31 axes. But it was over 10% below in 5, mostly fcc metals along [1 1 0], whose measurements are themselves doubtful. Over all, the order was right in 84% of the pairs whose measurements differ by over 30%."], "members": [{"member": "D0a Cu3Sn", "note": "In r²SCAN the path becomes unstable at about 9.7% strain and 7.31 GPa, which is 83% of its highest stress, by a soft phonon at Γ. Beyond that the crystal would leave this path. It may fail there, or turn into a less symmetric form that carries more, which wasn't followed. In r²SCAN the structure changes abruptly, or the stress dips, just past 10.6% strain and 7.38 GPa, so its highest stress may be another form's. In RPBE the structure changes abruptly, or the stress dips, just past 18.8% strain and 6.51 GPa, so its highest stress may be another form's.", "r2SCAN": 43.8, "PBEsol": 42.5, "RPBE": 32.5}, {"member": "D0a Ag3Sn", "note": "In r²SCAN the path becomes unstable at about 10.8% strain and 5.06 GPa, which is 79% of its highest stress, by a soft phonon at Γ. Beyond that the crystal would leave this path. It may fail there, or turn into a less symmetric form that carries more, which wasn't followed. In r²SCAN the structure changes abruptly, or the stress dips, just past 17.5% strain and 5.88 GPa, so its highest stress may be another form's.", "r2SCAN": 37.5, "PBEsol": 30.0, "RPBE": 27.5}], "agreement": {"margin": 2.0, "all methods": {"on_each_member's_sign": {"agree": 2, "disagree": 0}, "on_each_pair's_order": {"agree": 1, "disagree": 0}}, "PBEsol against r2SCAN": {"on_each_member's_sign": {"agree": 2, "disagree": 0}, "on_each_pair's_order": {"agree": 1, "disagree": 0}, "mean_difference": -4.4, "mean_absolute_difference_as_percent_of_the_mean_size": 10.8, "mean_absolute_difference_in_changes_between_members_as_percent_of_their_mean_size": 98.4}, "RPBE against r2SCAN": {"on_each_member's_sign": {"agree": 2, "disagree": 0}, "on_each_pair's_order": {"agree": 1, "disagree": 0}, "mean_difference": -10.6, "mean_absolute_difference_as_percent_of_the_mean_size": 26.2, "mean_absolute_difference_in_changes_between_members_as_percent_of_their_mean_size": 20.6}}}]}